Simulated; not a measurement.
{"material": "Pmn2₁ Cu₂HgSiSe₄(110) on R3m MoS₂(0001)", "family": "junctions of semiconductors and insulators", "design": {"substrate": "MoS2 R3m", "film": "Cu2HgSiSe4", "fit": 1}, "method": "One abrupt interface between two stoichiometric slabs in vacuum, at 0 K, with the film strained to the substrate. Indices are on the axes of each space group's standard setting. Each crystal was relaxed beforehand in r²SCAN+rVV10 in VASP. The learned potential PET-MAD ranked its faces and endings, and with D3 chose the arrangement, and but for magnetic metals and some other magnets set the film's thinning and inner displacements and each slab's far face, which DFT holds as they are. r²SCAN+rVV10 in our DFT code (PAW, 480 eV, dipole correction) relaxed up to 6 Å on each side of the interface, and the same atoms of each slab alone, for up to three pairs of endings. The values are those of the pair with the highest work of separation less the cost of its two cuts, which is the potential's less what the bare slabs gain in DFT. Band edges are those of the unstrained bulk crystals in HSE06, plus any spin–orbit shift from r²SCAN in VASP, lined up by the atoms' potentials in each slab's middle, and followed to the interface along any field there.", "check_against_measurements": {"summary": "The valence offsets were compared with published measurements on 103 pairs, whatever face was measured, and the conduction offsets on 40, many of them derived from measured gaps. They were 0.91 and 0.93 eV off (root mean square). Half of the valence offsets were within 0.38 eV, but 19 missed by over 1 eV, and the worst by 3.9 eV. Sorted afterwards, those with a face that is said to be made neutral by a partly filled plane, or with a warning of a field, did no better than predicting no change, and those with a gap of over 6 eV were about 1.2 eV off. The work and the dipole are unchecked. About a fifth of the library was added after this comparison: most of its magnets, ordered alloys and semimetals, every crystal of over 24 atoms, and those with Pr, Nd or a noble gas.", "properties": {"valence offset": {"bar": "missed, with a mean error in a change of 0.92 eV, against a bar of 0.35 and 1.76 for predicting no change", "least_change_taken_as_resolved": "0.95 eV"}, "conduction offset": {"bar": "missed, with a mean error in a change of 0.70 eV, against a bar of 0.35 and 1.42 for predicting no change", "least_change_taken_as_resolved": "0.95 eV"}}}, "known_limit": "Our DFT code often warns that a k-mesh, which is shifted off Γ, lacks the crystal's symmetry. For 107 bulk crystals with that warning, the HSE06 gaps were within 0.1 eV of VASP's. Its effect on the slabs is untested.", "warnings": ["Spin–orbit coupling may close or invert Cu₂HgSiSe₄'s gap, which these edges don't allow for, so they may be out by a few tenths of an eV.", "Nothing tests how far the two crystals would react in time, or whether this interface could be grown. Other faces, endings or oxygen contents can give very different values."], "substrate": {"formula": "MoS2", "space_group": "R3m", "lattice_lengths_A": [3.178, 3.178, 18.608], "face": "(0001)", "cells_in_the_ending": 1, "outer_planes_before_relaxing": "S, Mo at 1.6 Å", "on_the_relaxed_bare_face": "each element's outermost atom lies at a depth of 0.0 Å for S and 1.6 Å for Mo", "hse06_gap_eV": 1.41, "r2scan_rvv10_gap_without_spin_orbit_coupling_eV": 1.02, "spin_orbit_coupling_included": true, "bare_ionisation_energy_eV": 5.74, "bare_electron_affinity_eV": 4.33}, "film": {"formula": "Cu2HgSiSe4", "space_group": "Pmn2_1", "lattice_lengths_A": [8.003, 6.772, 6.574], "face": "(110)", "cells_in_the_ending": 1, "outer_planes_before_relaxing": "HgSe, CuSe at 0.4 Å, CuSe at 1.3 Å, SiSe at 1.8 Å", "on_the_relaxed_bare_face": "each element's outermost atom lies at a depth of 0.0 Å for Se, 0.8 Å for Hg, 1.1 Å for Cu and 1.7 Å for Si", "note": "The lattice lengths are the unstrained crystal's, and the bare levels the strained film's.", "hse06_gap_eV": 1.04, "r2scan_rvv10_gap_without_spin_orbit_coupling_eV": 0.31, "spin_orbit_coupling_included": true, "bare_ionisation_energy_eV": 5.45, "bare_electron_affinity_eV": 4.41}, "fit": "1 cell of Cu₂HgSiSe₄(110) on 8 of MoS₂(0001), with [001] along [1-210], in 70.0 Å² and 176 atoms; the film is strained by +5.0% and −3.3% in the plane and −1.2% along its normal", "values": {"valence_offset_eV": 0.18, "conduction_offset_eV": -0.19, "work_of_separation_J_per_m2": 0.24, "shortest_distance_across_A": 3.2, "interface_dipole_eV": -0.1, "alignment": "straddling (type I), with the lower conduction edge in Cu₂HgSiSe₄ and the higher valence edge in Cu₂HgSiSe₄"}, "standard_errors": {}, "definitions": {"valence_offset_eV": "The film's valence edge less the substrate's.", "conduction_offset_eV": "The film's conduction edge less the substrate's.", "work_of_separation_J_per_m2": "The energy to part the interface into two relaxed slabs, with the film still strained.", "shortest_distance_across_A": "The shortest distance between an atom of the substrate and one of the film.", "interface_dipole_eV": "How far joining raises the film's levels against the substrate's, from where a common vacuum level puts them."}, "search": ["the learned potential PET-MAD, with D3's dispersion, relaxed 32 placings, and has a work of separation of 0.27 J/m² for this one", "MoS₂ ends, before relaxing and in one cell of its face, in S, Mo at 1.6 Å", "Cu₂HgSiSe₄ ends, before relaxing and in one cell of its face, in HgSe, CuSe at 0.4 Å, CuSe at 1.3 Å, SiSe at 1.8 Å"], "other_endings": [], "bonding": "shortest distance across 3.20 Å (Se–S, the film's atom first); contacts within 1.17 times their covalent radii and 0.7 Å of both atoms' shortest: none", "structure": {"cell_A": [[6.355, 0.0, 0.0], [0.0, 11.007, 0.0], [0.0, 0.0, 64.0]], "symbols": "S Mo S S Mo S S Mo S S Mo S S Mo S S Mo S S Mo S S Mo S S Mo S S Mo S S Mo S S Mo S S Mo S S Mo S S Mo S S Mo S S Mo S S Mo S S Mo S S Mo S S Mo S S Mo S S Mo S S Mo S S Mo S S Mo S S Mo S S Mo S S Mo S S Mo S S Mo S S Mo S Hg Se Cu Se Cu Se Si Se Se Si Se Cu Se Cu Se Hg Hg Se Cu Se Cu Se Si Se Se Si Se Cu Se Cu Se Hg Hg Se Cu Se Cu Se Si Se Se Si Se Cu Se Cu Se Hg Hg Se Cu Se Cu Se Si Se Se Si Se Cu Se Cu Se Hg Hg Se Cu Se Cu Se Si Se Se Si Se Cu Se Cu Se Hg", "substrate_atoms": 96, "positions_from_the_learned_potential_A": [[1.59, 0.93, 7.63], [1.59, 2.76, 9.19], [1.59, 0.93, 10.74], [-0.0, 0.0, 13.77], [6.36, 1.83, 15.33], [0.0, 0.0, 16.88], [-0.0, 1.83, 19.98], [1.59, 0.92, 21.53], [0.0, 1.83, 23.09], [1.6, 0.9, 26.11], [1.6, 2.73, 27.67], [1.6, 0.89, 29.22], [4.76, 0.93, 7.63], [4.76, 2.76, 9.19], [4.76, 0.93, 10.74], [3.18, 0.0, 13.77], [3.18, 1.83, 15.33], [3.18, 0.0, 16.88], [3.18, 1.83, 19.98], [4.77, 0.92, 21.53], [3.18, 1.83, 23.09], [4.78, 0.9, 26.11], [4.77, 2.74, 27.65], [4.78, 0.92, 29.2], [3.18, 3.68, 7.63], [3.18, 5.51, 9.19], [3.18, 3.68, 10.74], [1.59, 2.75, 13.77], [1.59, 4.59, 15.33], [1.59, 2.75, 16.88], [1.59, 4.59, 19.98], [3.18, 3.67, 21.53], [1.59, 4.59, 23.09], [3.18, 3.66, 26.11], [3.18, 5.49, 27.67], [3.19, 3.65, 29.22], [1.59, 6.43, 7.63], [1.59, 8.26, 9.19], [1.59, 6.43, 10.74], [-0.0, 5.5, 13.77], [6.36, 7.34, 15.33], [0.0, 5.5, 16.88], [-0.0, 7.34, 19.98], [1.59, 6.42, 21.53], [0.0, 7.34, 23.09], [1.6, 6.41, 26.11], [1.59, 8.23, 27.66], [1.59, 6.4, 29.23], [6.35, 3.68, 7.63], [6.35, 5.51, 9.19], [6.35, 3.68, 10.74], [4.77, 2.75, 13.77], [4.77, 4.59, 15.33], [4.77, 2.75, 16.88], [4.77, 4.59, 19.98], [6.36, 3.67, 21.53], [4.77, 4.59, 23.09], [0.01, 3.66, 26.1], [0.01, 5.49, 27.66], [0.0, 3.66, 29.21], [4.76, 6.43, 7.63], [4.76, 8.26, 9.19], [4.76, 6.43, 10.74], [3.18, 5.5, 13.77], [3.18, 7.34, 15.33], [3.18, 5.5, 16.88], [3.18, 7.34, 19.98], [4.77, 6.42, 21.53], [3.18, 7.34, 23.09], [4.77, 6.41, 26.11], [4.77, 8.24, 27.67], [4.78, 6.4, 29.22], [3.18, 9.18, 7.63], [3.18, 0.01, 9.19], [3.18, 9.18, 10.74], [1.59, 8.26, 13.77], [1.59, 10.09, 15.33], [1.59, 8.26, 16.88], [1.59, 10.09, 19.98], [3.18, 9.17, 21.53], [1.59, 10.09, 23.09], [3.18, 9.15, 26.11], [3.19, 10.98, 27.66], [3.18, 9.14, 29.21], [6.35, 9.18, 7.63], [6.35, 0.01, 9.19], [6.35, 9.18, 10.74], [4.77, 8.26, 13.77], [4.77, 10.09, 15.33], [4.77, 8.26, 16.88], [4.77, 10.09, 19.98], [6.36, 9.17, 21.53], [4.77, 10.09, 23.09], [0.01, 9.15, 26.11], [0.01, 10.99, 27.66], [0.0, 9.16, 29.23], [3.25, 4.89, 55.67], [0.77, 5.31, 56.37], [0.17, 3.29, 55.3], [4.35, 2.57, 55.96], [3.12, 9.13, 54.47], [1.01, 8.87, 55.35], [0.3, 6.82, 54.71], [4.37, 7.06, 54.65], [1.27, 1.6, 54.13], [3.53, 1.87, 53.96], [4.45, 10.81, 53.6], [0.52, 10.36, 53.57], [1.1, 6.03, 52.69], [3.49, 5.76, 52.82], [4.02, 3.44, 52.32], [0.33, 3.43, 52.35], [3.47, 9.73, 51.27], [0.82, 9.76, 51.27], [0.3, 7.41, 50.9], [4.28, 7.16, 50.92], [3.49, 2.6, 50.14], [1.12, 2.42, 49.91], [0.31, 0.28, 49.61], [4.39, 0.48, 49.49], [1.21, 6.25, 49.03], [3.48, 6.43, 48.89], [4.29, 4.29, 48.59], [0.31, 4.12, 48.38], [1.1, 10.56, 47.58], [3.48, 10.31, 47.61], [4.0, 7.97, 47.24], [0.29, 7.98, 47.21], [3.47, 3.31, 46.17], [0.82, 3.34, 46.16], [0.3, 1.0, 45.8], [4.28, 0.74, 45.81], [3.49, 7.19, 45.03], [1.12, 7.01, 44.8], [0.31, 4.87, 44.51], [4.39, 5.07, 44.38], [1.21, 10.84, 43.92], [3.48, 0.02, 43.78], [4.29, 8.89, 43.48], [0.31, 8.71, 43.27], [1.1, 4.15, 42.48], [3.48, 3.9, 42.5], [4.0, 1.56, 42.13], [0.29, 1.57, 42.11], [3.47, 7.91, 41.06], [0.82, 7.94, 41.06], [0.3, 5.59, 40.69], [4.28, 5.34, 40.71], [3.49, 0.78, 39.93], [1.12, 0.6, 39.69], [0.31, 9.46, 39.4], [4.39, 9.66, 39.27], [1.21, 4.43, 38.81], [3.48, 4.61, 38.67], [4.29, 2.47, 38.38], [0.31, 2.3, 38.16], [1.1, 8.74, 37.37], [3.48, 8.49, 37.39], [4.03, 6.18, 37.05], [0.32, 6.19, 37.02], [3.51, 1.48, 35.91], [0.84, 1.48, 35.98], [0.32, 10.15, 35.48], [4.28, 9.9, 35.65], [3.72, 5.64, 34.73], [1.29, 5.15, 34.68], [0.35, 3.07, 34.35], [4.45, 3.37, 34.21], [1.18, 8.87, 33.63], [3.48, 9.12, 33.63], [4.17, 7.09, 32.91], [6.28, 6.79, 33.77], [1.16, 2.4, 32.33], [3.32, 1.74, 32.99], [3.94, 10.7, 32.05], [0.11, 0.04, 32.58]], "relaxed_positions_A": [[1.59, 0.93, 7.63], [1.59, 2.76, 9.19], [1.59, 0.93, 10.74], [0.0, 0.0, 13.77], [6.36, 1.83, 15.33], [0.0, 0.0, 16.88], [0.0, 1.83, 19.98], [1.59, 0.92, 21.53], [0.0, 1.83, 23.09], [1.6, 0.9, 26.13], [1.59, 2.74, 27.68], [1.6, 0.89, 29.23], [4.76, 0.93, 7.63], [4.76, 2.76, 9.19], [4.76, 0.93, 10.74], [3.18, 0.0, 13.77], [3.18, 1.83, 15.33], [3.18, 0.0, 16.88], [3.18, 1.83, 19.98], [4.77, 0.92, 21.53], [3.18, 1.83, 23.09], [4.77, 0.9, 26.12], [4.77, 2.74, 27.66], [4.78, 0.92, 29.21], [3.18, 3.68, 7.63], [3.18, 5.51, 9.19], [3.18, 3.68, 10.74], [1.59, 2.75, 13.77], [1.59, 4.59, 15.33], [1.59, 2.75, 16.88], [1.59, 4.59, 19.98], [3.18, 3.67, 21.53], [1.59, 4.59, 23.09], [3.17, 3.66, 26.12], [3.18, 5.49, 27.68], [3.18, 3.65, 29.24], [1.59, 6.43, 7.63], [1.59, 8.26, 9.19], [1.59, 6.43, 10.74], [0.0, 5.5, 13.77], [6.36, 7.34, 15.33], [0.0, 5.5, 16.88], [0.0, 7.34, 19.98], [1.59, 6.42, 21.53], [0.0, 7.34, 23.09], [1.59, 6.4, 26.12], [1.59, 8.24, 27.67], [1.59, 6.41, 29.24], [6.35, 3.68, 7.63], [6.35, 5.51, 9.19], [6.35, 3.68, 10.74], [4.77, 2.75, 13.77], [4.77, 4.59, 15.33], [4.77, 2.75, 16.88], [4.77, 4.59, 19.98], [6.36, 3.67, 21.53], [4.77, 4.59, 23.09], [0.01, 3.66, 26.12], [0.0, 5.49, 27.67], [-0.0, 3.66, 29.22], [4.76, 6.43, 7.63], [4.76, 8.26, 9.19], [4.76, 6.43, 10.74], [3.18, 5.5, 13.77], [3.18, 7.34, 15.33], [3.18, 5.5, 16.88], [3.18, 7.34, 19.98], [4.77, 6.42, 21.53], [3.18, 7.34, 23.09], [4.77, 6.41, 26.12], [4.77, 8.24, 27.68], [4.77, 6.4, 29.23], [3.18, 9.18, 7.63], [3.18, 0.01, 9.19], [3.18, 9.18, 10.74], [1.59, 8.26, 13.77], [1.59, 10.09, 15.33], [1.59, 8.26, 16.88], [1.59, 10.09, 19.98], [3.18, 9.17, 21.53], [1.59, 10.09, 23.09], [3.18, 9.15, 26.12], [3.19, 10.99, 27.68], [3.17, 9.14, 29.22], [6.35, 9.18, 7.63], [6.35, 0.01, 9.19], [6.35, 9.18, 10.74], [4.77, 8.26, 13.77], [4.77, 10.09, 15.33], [4.77, 8.26, 16.88], [4.77, 10.09, 19.98], [6.36, 9.17, 21.53], [4.77, 10.09, 23.09], [-0.0, 9.16, 26.12], [0.0, 10.99, 27.67], [0.0, 9.16, 29.24], [3.24, 4.9, 55.68], [0.76, 5.32, 56.38], [0.16, 3.31, 55.32], [4.35, 2.58, 55.98], [3.11, 9.14, 54.48], [1.0, 8.88, 55.36], [0.3, 6.83, 54.73], [4.36, 7.07, 54.66], [1.26, 1.61, 54.14], [3.52, 1.89, 53.97], [4.44, 10.82, 53.61], [0.51, 10.37, 53.59], [1.09, 6.04, 52.7], [3.48, 5.77, 52.84], [4.01, 3.45, 52.33], [0.32, 3.44, 52.37], [3.46, 9.74, 51.29], [0.81, 9.77, 51.29], [0.29, 7.42, 50.92], [4.27, 7.17, 50.93], [3.48, 2.61, 50.15], [1.11, 2.43, 49.92], [0.3, 0.29, 49.63], [4.38, 0.49, 49.5], [1.2, 6.26, 49.04], [3.47, 6.45, 48.9], [4.28, 4.31, 48.6], [0.3, 4.13, 48.39], [1.09, 10.57, 47.6], [3.47, 10.33, 47.62], [3.99, 7.98, 47.26], [0.28, 8.0, 47.23], [3.46, 3.33, 46.18], [0.81, 3.35, 46.18], [0.29, 1.01, 45.81], [4.27, 0.75, 45.83], [3.48, 7.21, 45.05], [1.11, 7.02, 44.81], [0.3, 4.88, 44.52], [4.38, 5.08, 44.39], [1.2, 10.85, 43.93], [3.47, 0.03, 43.8], [4.28, 8.9, 43.5], [0.3, 8.72, 43.28], [1.09, 4.16, 42.49], [3.47, 3.91, 42.52], [3.99, 1.57, 42.15], [0.28, 1.58, 42.12], [3.46, 7.92, 41.07], [0.81, 7.95, 41.07], [0.29, 5.6, 40.7], [4.27, 5.35, 40.72], [3.48, 0.79, 39.94], [1.11, 0.61, 39.71], [0.3, 9.48, 39.41], [4.38, 9.67, 39.28], [1.2, 4.44, 38.82], [3.47, 4.63, 38.69], [4.28, 2.49, 38.39], [0.3, 2.31, 38.17], [1.09, 8.75, 37.38], [3.47, 8.51, 37.41], [4.03, 6.18, 37.06], [0.32, 6.2, 37.02], [3.51, 1.51, 35.93], [0.83, 1.48, 35.99], [0.32, 10.14, 35.49], [4.28, 9.9, 35.66], [3.73, 5.61, 34.75], [1.29, 5.15, 34.7], [0.36, 3.06, 34.36], [4.46, 3.38, 34.19], [1.19, 8.88, 33.64], [3.48, 9.14, 33.65], [4.18, 7.09, 32.96], [6.3, 6.81, 33.81], [1.17, 2.39, 32.34], [3.33, 1.72, 33.01], [3.95, 10.69, 32.04], [0.11, 0.04, 32.62]], "largest_force_eV_per_A": 0.028}, "run_times": ["structure search with the learned potential PET-MAD and D3 (176 atoms): 259 s on 16 vCPUs (AMD EPYC).", "r²SCAN+rVV10 potentials and edges of a bulk crystal in our DFT code, 2 runs (3 to 16 atoms): 9 to 11 s each on 16 vCPUs (AMD EPYC).", "HSE06 band edges of a bulk crystal in our DFT code, 2 runs (3 to 16 atoms): 12 to 17 s each on 16 vCPUs (AMD EPYC).", "r²SCAN+rVV10 relaxation of a slab in our DFT code, 3 runs (80 to 176 atoms): 60 to 679 s each on 16 vCPUs (Intel Xeon).", "r²SCAN+rVV10 single point of a slab in our DFT code, 3 runs (80 to 176 atoms): 51 to 294 s each on 16 vCPUs (Intel Xeon)."]}